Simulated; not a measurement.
{"formula": "WIrP", "space_group": "Pnma", "property": "plasma frequency and Fermi velocity", "method": {"name": "r²SCAN", "program": "The DFT code and BoltzTraP2 26.3.1", "known_error": "In our tests on 28 metals, its plasma frequencies missed the measured ones by 13% in the median and were mostly too high, most of all in the magnets Fe and FeSn, at 1.7 and 2.6 times the measured."}, "notes": ["BoltzTraP2 interpolated the bands from 540 irreducible k-points. The sums over the Fermi surface are at 300 K, without spin–orbit coupling. The plasma frequency is Drude's, unscreened. All electrons are taken to have one mean free path λ, which isn't calculated. Correlations that make electrons heavier are left out."], "caution": "Some of these results are doubtful; see the notes after them.", "structure": {"cell": {"a": 5.977, "b": 3.993, "c": 6.996}, "sites": [["W", "4c", 0.0368, 0.25, 0.1573], ["Ir", "4c", 0.1319, 0.25, 0.5784], ["P", "4c", 0.248, 0.25, 0.8836]], "relaxed_in": "r²SCAN", "starting_structure": "a guess, made by putting other elements into a known structure and scaling its cell"}, "values": {"plasma_frequency_eV": 1.29, "rms_fermi_velocity_1e5_m_per_s": 2.51, "resistivity_times_mean_free_path_1e-16_ohm_m2": 80.3, "lowest_plasma_frequency_eV": 1.0, "highest_plasma_frequency_eV": 1.62, "resistivity_times_mean_free_path_along_best_axis_1e-16_ohm_m2": 52.7, "resistivity_times_mean_free_path_along_worst_axis_1e-16_ohm_m2": 120}, "ground_state": {"method": "r²SCAN", "program": "dft", "energy_above_hull_meV_per_atom": 189, "magnetic_order": "none"}, "notes_on_the_results": {"notes": ["The plasma frequency is 1.62 eV along b, 1.19 along c and 1.00 along a, with a root mean square of 1.29. On their own k-mesh, these sums have 0.14 states per eV and atom at the Fermi level.", "The resistivity times λ is 52.7 × 10⁻¹⁶ Ω m² along b, 99.3 along c and 120 along a, with a harmonic mean of 80.3.", "In this method it has few carriers, whose number rests on a slight overlap of the bands, so these figures are only rough."]}, "run_times": {"this_property": ["r²SCAN single point with band energies, 5 runs (12 atoms, 280 k-points): from 9 s (bands at 216 k-points) to 20 s (bands at 540 k-points) on 16 vCPUs (AMD EPYC), summing to 68 s.", "BoltzTraP2, band interpolation and Boltzmann transport, 3 runs (12 atoms, 5 bands): from 3 s (90 irreducible k-points) to 5 s (540 irreducible k-points) on 4 vCPUs (AMD EPYC), summing to 11 s.", "Together these used 19 vCPU-minutes."]}}